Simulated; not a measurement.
{"formula": "BaAgB3S6", "space_group": "Cc", "property": "effective masses", "method": {"name": "r²SCAN without spin–orbit coupling or phonons, as the bare bands' conductivity masses, averaged over each edge's carriers at 300 K", "program": "The DFT code and BoltzTraP2 26.3.1", "known_error": "In our tests against HSE06 with spin–orbit coupling, r²SCAN's mean masses were 8% off for the electrons of 12 semiconductors and 13% off for the holes of nine, which were mostly too light."}, "notes": ["A carrier's mass is the harmonic mean over directions.", "The distance to the next band is the least at one k-point, among the states within 0.1 eV of the edge.", "Coordinates of k are in the reciprocal axes of the conventional cell.", "The remaining notes are on the crystal's structure and ground state.", "r²SCAN puts Cu's and Ag's filled d levels too high, so such a compound's gap is typically 0.6 to 1.1 eV too narrow, and can close."], "values": {"electron_mass_mₑ": 2.6, "electron_masses_by_direction_mₑ": {"along b": 1.8, "at 5° from the normal to the bc plane": 2.3, "at 5° from c": 6.3}, "electron_density_of_states_mass_mₑ": 6.1, "effective_density_of_conduction_states_at_300_K_per_cm3": 3.8e+20, "conduction_bottom_at": "near k = (0.58, 0.32, −0.26)", "distance_to_the_next_conduction_band_eV": 0.0, "hole_mass_mₑ": 2.2, "hole_masses_by_direction_mₑ": {"along b": 1.7, "at 6° from a": 2.0, "at 6° from the normal to the ab plane": 3.4}, "hole_density_of_states_mass_mₑ": 3.0, "effective_density_of_valence_states_at_300_K_per_cm3": 1.3e+20, "valence_top_at": "near k = (0, 0.63, 0)", "distance_to_the_next_valence_band_eV": 0.12}, "structure": {"cell": {"a": 15.335, "b": 8.971, "c": 8.278, "beta": 118.25}, "sites": [["Ag", "4a", 0, 0.1153, 0], ["Ba", "4a", 0.1608, 0.372, 0.4633], ["B", "4a", 0.2026, 0.0449, 0.8953], ["B", "4a", 0.3294, 0.3174, 0.9184], ["B", "4a", 0.4194, 0.0085, 0.9891], ["S", "4a", 0.0244, 0.3953, 0.0317], ["S", "4a", 0.089, 0.0365, 0.3587], ["S", "4a", 0.2093, 0.2479, 0.8814], ["S", "4a", 0.3029, 0.0832, 0.4341], ["S", "4a", 0.3263, 0.4912, 0.3588], ["S", "4a", 0.4422, 0.2083, 0.9982]], "relaxed_in": "r²SCAN", "starting_structure": "a guess, made by putting other elements into another crystal's structure, and relaxing or resizing it with learned potentials"}, "ground_state": {"method": "r²SCAN", "program": "dft", "energy_above_hull_meV_per_atom": 0, "magnetic_order": "none"}, "run_times": {"this_property": ["r²SCAN single point with band energies, 5 runs (22 atoms, 24 k-points): from 24 s (bands at 37 k-points) to 73 s (bands at 320 k-points) on 16 vCPUs (AMD EPYC), summing to 4.7 min.", "r²SCAN single point with band energies, 2 runs (22 atoms, 24 k-points): 20 s (bands at 2 k-points) and 29 s (bands at 7 k-points) on 4 vCPUs (AMD EPYC).", "BoltzTraP2, band interpolation and Boltzmann transport (22 atoms, 7 bands, 544 irreducible k-points): 19 s on 4 vCPUs (AMD EPYC).", "Together these used 80 vCPU-minutes."]}}